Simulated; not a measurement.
{"step": "PF3* → PF2* + F*", "face": "Rh(211)", "method": "r²SCAN+rVV10 single points in two plane-wave PAW programs, our DFT code and VASP 6.6.1 (at 600 eV, mostly on its GW or hard potentials, with real-space projectors and from a rough start in RPBE), on a saddle and the minima on its two sides, as rev-vdW-DF2 made them from a learned potential's path. They share the slab of 72 atoms, the k-mesh and the smearing. Both values are without spin, so that they can be compared. rev-vdW-DF2 found no moment at the saddle, though r²SCAN may have a lower, magnetic state. The minima needn't be the lowest states of the reactants and products, and a star marks what is adsorbed. This tests the programs, and says nothing of the functional's own error.", "bonded": {"before": "P to 3 Rh", "top": "F to 1 Rh; P to 2 Rh", "after": "F to 2 Rh; P to 3 Rh"}, "top_above_the_minimum_before_it_eV": {"our DFT code": 0.246, "VASP": 0.245, "difference": "0.001 eV, 0.4% of their mean size"}, "top_above_the_minimum_after_it_eV": {"our DFT code": 0.659, "VASP": 0.661, "difference": "0.002 eV, 0.3% of their mean size"}, "run_times": ["r²SCAN+rVV10 single point on a slab in our DFT code, with a search for lower electronic states, 3 runs (76 atoms): 192 to 659 s each on 16 vCPUs (AMD EPYC, Intel Xeon)."]}